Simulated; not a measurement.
{"title": "Diffusion of Rh through TiC, as an interstitial", "series": ["Guests in TiC, between the sites", "Rh in conducting carbides, between the sites"], "method": "Plane-wave PAW DFT in our DFT code, in a neutral periodic cell of the ideal crystal, of fixed size, at 0 K, with no zero-point energy or spin–orbit coupling. The learned potential PET-OMat-S 1.0 proposed starting structures, and gives none of the values. r²SCAN relaxed them with quicker settings: a 2×2×2 k-mesh, a smearing of 0.2 eV, coarser grids, larger cores for a host's late metals, and plane waves that fade out around 390 eV. r²SCAN's energies are single points at those structures, on a 6×6×6 mesh (interpolated from a coarser one) with that cutoff at 450 eV and a search for lower electronic and magnetic states, and are extrapolated from a smearing of 0.1 eV to none. PBEsol, RPBE and optB86b-vdW gave single points on the coarse mesh, with spin only where r²SCAN has moments and with those structures stretched to each one's own lattice, and take r²SCAN's correction for the mesh.", "search": "The potential found 12 forms and tried 81 paths between them. r²SCAN then made 18 relaxations, screened the saddles that could matter by single points, and made 13 climbing-image elastic bands, from bent starts. No saddle's vibrations were calculated. The search lets the guest push out a host atom that stays near, but adds no other defect to the ideal crystal. This is diffusion through the perfect lattice, while in a real film grain boundaries are often much faster.", "definitions": "The migration barrier is the highest saddle of the lowest path found on which the guest can travel without end, over the defect's lowest form. The highest saddle over the guest's own element is the solution energy plus the barrier. The guest comes from face-centred cubic Rh. The host's formation energy takes its carbon from diamond. A relaxation volume is by how much the defect would swell a free crystal, and directions are on the conventional cell's three axes.", "known_errors": "Interstitials' barriers in compounds haven't been checked against measurements. In tests, a final mesh 1.6 times as dense moved 9 barriers by 0.01 eV on average (0.4% of their size, and 0.03 eV at most), and 21 vacancies' formation energies by 0.03 eV on average (1.4% of their size, and 0.13 eV at most). Cells of twice the size moved 14 barriers by 0.09 eV on average (3.0% of their size, and 0.39 eV at most), and 12 vacancies' formation energies by 0.07 eV on average (2.3% of their size, and 0.29 eV at most). VASP in our DFT code's place moved 7 barriers by 0.01 eV on average (0.3% of their size, and 0.02 eV at most), and 4 vacancies' formation energies by 0.01 eV on average (0.3% of their size, and 0.02 eV at most). The search can miss a lower path or form. Of 53 routes that a test searched again, twice as hard and with other potentials, 4 ended with a saddle or a resting form over 0.1 eV lower, and 2 with one that much higher, by up to 23% of the barrier. ", "host": {"name": "TiC", "structure": "rock salt", "space_group": "Fm-3m (225)", "r²SCAN lattice constants, Å": [4.328, 4.328, 4.328], "r²SCAN bulk modulus, GPa": 263, "supercell": "128 sites, at least 12.24 Å from their images", "formation energy, eV per atom": {"r²SCAN": -1.04, "PBEsol": -0.93, "RPBE": -0.88, "optB86b-vdW": -0.97}, "r²SCAN mean Bader charges, e": {"Ti": 1.79, "C": -1.79}, "r²SCAN chemical potentials, in eV from the pure elements'": {"Ti-rich (where C vacancies cost nothing)": {"Ti": -1.29, "C": -0.8}, "C-rich": {"Ti": -2.09, "C": 0.0}}}, "values": {"migration barrier, eV": {"r²SCAN": 1.75, "PBEsol": 1.82, "RPBE": 1.68, "optB86b-vdW": 1.69}, "solution energy, eV": {"r²SCAN": 6.89, "PBEsol": 6.78, "RPBE": 6.48, "optB86b-vdW": 6.85}, "highest saddle over the guest's own element, eV": {"r²SCAN": 8.64, "PBEsol": 8.6, "RPBE": 8.16, "optB86b-vdW": 8.54}, "directions": "That barrier is for travel in all three dimensions.", "with the guest never resting on a host atom's site": {"lowest such form over the lowest of all, eV": {"r²SCAN": 1.58, "PBEsol": 1.83, "RPBE": 1.6, "optB86b-vdW": 1.66}, "migration barrier from that form, eV": {"r²SCAN": 0.55, "PBEsol": 0.41, "RPBE": 0.49, "optB86b-vdW": 0.44}}, "agreement": "r²SCAN, PBEsol, RPBE and optB86b-vdW put the migration barrier from 1.68 to 1.82 eV, a spread of 8% of r²SCAN's value."}, "rates": {"about": "Each is log₁₀ of a rate in s⁻¹, as ν exp(−E/kT) with that functional's energy. ν is 5.6 THz, the frequency in a sine-shaped well of the limiting hop's r²SCAN height, length and mass. That leaves out the entropy and the number of equivalent hops, which can add two or more decades, and an error of 0.1 eV is 0.75 decades at 400 °C.", "one interstitial's passages over the highest saddle": {"100 °C": {"r²SCAN": -10.9, "PBEsol": -11.8, "RPBE": -9.9, "optB86b-vdW": -10.1}, "400 °C": {"r²SCAN": -0.4, "PBEsol": -0.9, "RPBE": 0.2, "optB86b-vdW": 0.1}, "800 °C": {"r²SCAN": 4.5, "PBEsol": 4.2, "RPBE": 4.9, "optB86b-vdW": 4.8}}}, "the lowest form, in r²SCAN": {"form": "The guest is on a site of C, 0.32 Å from its centre. An atom of C (2.0 Å from the guest) lies off the sites, 1.52 Å from an atom of C.", "guest's nearest atoms' distances, Å": {"C": [2.04, 2.64], "Ti": [2.28, 2.28, 2.44, 2.49, 2.57, 2.57]}, "guest's Bader charge, e": -0.6, "guest's Bader volume, Å³": 15.6, "guest's moment, μB": 0.0, "relaxation volume, Å³": 20.1, "atoms around the guest (x y z from it, Å)": "C 1.11 1.11 1.30; Ti 0.32 -2.25 -0.05; Ti -2.25 0.32 -0.05; Ti 0.27 0.27 -2.41; Ti 0.01 0.01 2.49; Ti 2.55 0.25 -0.16; Ti 0.25 2.55 -0.16; C -1.87 -1.87 -0.05; C 0.22 -2.02 2.14; C -2.02 0.22 2.14; C 0.25 -1.96 -2.23; C -1.96 0.25 -2.23; C 2.19 0.32 2.02; C 0.32 2.19 2.02; C 2.41 -1.97 -0.07; C -1.97 2.41 -0.07; C 2.40 0.23 -2.25; C 0.23 2.40 -2.25; Ti -1.90 -1.90 -2.20; Ti -1.97 -1.97 2.09"}, "the highest saddle, in r²SCAN": {"on a hop in which": "an atom of C moves 1.78 Å and the guest moves 1.53 Å", "guest's nearest atoms' distances, Å": {"C": [1.84, 2.32, 2.32, 2.32], "Ti": [2.23, 2.23, 2.23]}, "guest's Bader charge, e": -0.13, "guest's Bader volume, Å³": 13.4, "guest's moment, μB": 0.0, "relaxation volume, Å³": 22.7, "atoms around the guest (x y z from it, Å)": "C -1.06 -1.06 -1.06; Ti 2.02 -0.66 -0.66; Ti -0.66 2.02 -0.66; Ti -0.66 -0.66 2.02; C 1.60 1.60 -0.54; C 1.60 -0.54 1.60; C -0.55 1.60 1.60; Ti 1.63 1.63 1.63; Ti -0.48 -0.48 -2.86; Ti -0.48 -2.86 -0.48; Ti -2.86 -0.48 -0.48; C 1.68 -0.54 -2.72; C 1.68 -2.72 -0.54; C -0.54 1.68 -2.72; C -0.54 -2.72 1.68; C -2.72 1.68 -0.54; C -2.72 -0.54 1.68"}, "path": {"about": "Energies here are r²SCAN's with the quicker settings, over form A, which is the lowest with the final ones. These hops can be repeated without end, and each round advances the guest by 1.53 Å along [0 1 1] on average.", "forms": {"A": {"energy, eV": 0.0, "form": "The guest is on a site of C, 0.32 Å from its centre. An atom of C (2.0 Å from the guest) lies off the sites, 1.52 Å from an atom of C."}, "B": {"energy, eV": 1.56, "form": "The guest lies off the sites, 1.18 Å from the nearest. Empty or shared site: Ti (1.2 Å from the guest). An atom of Ti (2.0 Å from the guest) lies off the sites, 1.95 Å from an atom of C."}}, "hops": [{"from": "A", "to": "B", "in which": "an atom of C moves 1.78 Å and the guest moves 1.53 Å", "top, eV": 1.81}, {"from": "B", "to": "A", "in which": "an atom of C moves 1.78 Å and the guest moves 1.53 Å", "top, eV": 1.81}, {"from": "A", "to": "A", "in which": "an atom of C moves 1.9 Å", "top, eV": 0.73}]}, "run_times": ["r²SCAN relaxation of the perfect supercell, in our DFT code (128 atoms): 61 s on 16 vCPUs (AMD EPYC).", "r²SCAN single points at the full cutoff, on the fine mesh with a search for lower electronic states, and on the coarse mesh, in our DFT code (128 atoms): 269 s on 32 vCPUs (AMD EPYC).", "single points in PBEsol, RPBE, optB86b-vdW, in our DFT code (128 atoms): 108 s on 8 vCPUs (AMD EPYC).", "relaxations of a reference crystal or molecule in each functional, in our DFT code, 8 runs (1 to 8 atoms): 5 to 13 s each on 8 vCPUs (AMD EPYC).", "a search for forms and paths with the learned potential PET-OMat-S 1.0, which only proposes structures (129 atoms): 2,862 s on 8 vCPUs (AMD EPYC).", "a stretch of the search for the lowest path, which is many r²SCAN relaxations and elastic bands, in our DFT code (129 atoms): 303 s on one H100.", "r²SCAN single points at the full cutoff, on the fine mesh with a search for lower electronic states, and on the coarse mesh, in our DFT code, 7 runs (129 atoms): 29 to 35 s each on one H100.", "single points in PBEsol, RPBE, optB86b-vdW, in our DFT code (129 atoms): 32 s on one H100."]}